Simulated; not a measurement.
{"series": "Adsorption of the fluoromethanes on α-cristobalite SiO₂(101) with 4.9 F per nm²", "what_changes": "the number of F", "about": "These values are gathered from the members' own records, and the series may have further members that aren't given here. A pair of members is compared in the methods that have both. The methods disagree on it if two put it in opposite orders, each by more than any stated margin, and it's otherwise too close to tell if one is within that margin. Signs are counted likewise. A percentage is null where the mean size is within the margin. Agreement between methods doesn't show that they're right.", "quantities": [{"quantity": "adsorption energy, in eV", "methods_and_checks": ["Plane-wave PAW DFT, with one adsorbate in a periodic slab's cell. A learned potential proposed the poses, r²SCAN+rVV10 relaxed the best, and the other functionals took its lowest structure, which they relaxed again on metals and left as it was elsewhere, so another form may be lower in them. Each value is for the lowest structure found in which the adsorbate stays whole, counted from the clean slab and the free adsorbate, and is negative for binding. A member that reacted in every start, or in effect in its lowest structure, is missing. Reactions weren't searched for and no barrier was calculated, so a member with no remark on a lower product may be only metastable too. Members can also differ in their cell, as each one's coverage shows, and unlike surfaces in their slab's thickness and in how fully they're ended."], "members": [{"member": "CH4", "note": "0.6 per nm²; no bond to the surface; its class is unchecked against measurements", "r²SCAN+rVV10": -0.16, "rev-vdW-DF2": -0.13, "RPBE-D3": -0.16, "HSE06-D3": -0.16, "ωB97M-V": -0.16}, {"member": "CHF3", "note": "0.6 per nm²; no bond to the surface; its class is unchecked against measurements", "r²SCAN+rVV10": -0.28, "rev-vdW-DF2": -0.2, "RPBE-D3": -0.17, "HSE06-D3": -0.2, "ωB97M-V": -0.26}, {"member": "CF4", "note": "0.6 per nm²; no bond to the surface; its class is unchecked against measurements", "r²SCAN+rVV10": -0.24, "rev-vdW-DF2": -0.16, "RPBE-D3": -0.12, "HSE06-D3": -0.15, "ωB97M-V": -0.22}], "agreement": {"margin": 0.05, "all methods": {"on_each_member's_sign": {"agree": 3, "disagree": 0}, "on_each_pair's_order": {"agree": 0, "disagree": 0, "too_close_to_tell": 3}}, "rev-vdW-DF2 against r²SCAN+rVV10": {"on_each_member's_sign": {"agree": 3, "disagree": 0}, "on_each_pair's_order": {"agree": 1, "disagree": 0, "too_close_to_tell": 2}, "mean_difference": 0.0633, "mean_absolute_difference_as_percent_of_the_mean_size": 27.9, "mean_absolute_difference_in_changes_between_members_as_percent_of_their_mean_size": 41.7}, "RPBE-D3 against r²SCAN+rVV10": {"on_each_member's_sign": {"agree": 3, "disagree": 0}, "on_each_pair's_order": {"agree": 0, "disagree": 0, "too_close_to_tell": 3}, "mean_difference": 0.0767, "mean_absolute_difference_as_percent_of_the_mean_size": 33.8, "mean_absolute_difference_in_changes_between_members_as_percent_of_their_mean_size": 100.0}, "HSE06-D3 against r²SCAN+rVV10": {"on_each_member's_sign": {"agree": 3, "disagree": 0}, "on_each_pair's_order": {"agree": 0, "disagree": 0, "too_close_to_tell": 3}, "mean_difference": 0.0567, "mean_absolute_difference_as_percent_of_the_mean_size": 25.0, "mean_absolute_difference_in_changes_between_members_as_percent_of_their_mean_size": 75.0}, "ωB97M-V against r²SCAN+rVV10": {"on_each_member's_sign": {"agree": 3, "disagree": 0}, "on_each_pair's_order": {"agree": 2, "disagree": 0, "too_close_to_tell": 1}, "mean_difference": 0.0133, "mean_absolute_difference_as_percent_of_the_mean_size": 5.9, "mean_absolute_difference_in_changes_between_members_as_percent_of_their_mean_size": 16.7}}}]}